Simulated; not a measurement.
{"material": "P6/mmm TaB₂(0001) on P-43m Cu₃VSe₄(110)", "family": "metals on semiconductors and insulators", "design": {"substrate": "Cu3VSe4", "film": "TaB2", "fit": 1}, "method": "One abrupt interface between two stoichiometric slabs in vacuum, at 0 K, with the film strained to the substrate. Indices are on the axes of each space group's standard setting. Each crystal was relaxed beforehand in r²SCAN+rVV10 in VASP. The learned potential PET-MAD ranked its faces and endings, and with D3 chose the arrangement, and but for magnetic metals and some other magnets set the film's thinning and inner displacements and each slab's far face, which DFT holds as they are. r²SCAN+rVV10 in our DFT code (PAW, 480 eV, dipole correction) relaxed up to 6 Å on each side of the interface, and the same atoms of each slab alone, for up to three pairs of endings. The values are those of the pair with the highest work of separation less the cost of its two cuts, which is the potential's less what the bare slabs gain in DFT. Band edges are those of the unstrained bulk crystals in HSE06, plus any spin–orbit shift from r²SCAN in VASP, lined up by the atoms' potentials in each slab's middle, and followed to the interface along any field there.", "check_against_measurements": {"summary": "The barriers were compared with published measurements on 249 pairs, whatever face was measured and with a pair's two barriers related by its measured gap, and were 0.45 eV off for electrons and 0.53 for holes (root mean square), with the largest misses on wide gaps. Their differences between two substrates under one metal beat predicting none, though for electrons only narrowly without the gaps of over 5 eV, but those between two metals on one substrate didn't: they were 0.44 eV off against 0.38, though 70% of those measured at 0.2 eV or more had the right sign. The works were compared with those of 62 pairs, mostly from liquid drops on ceramics or glass and then raised by 28% (the median by which the solid metals' calculated surface energies exceed their liquids' measured surface tensions), and were 0.76 J/m² too high on average, most of all on nitrides, SiC and diamond, and their differences were worse than predicting none (1.04 against 0.54 J/m²). The dipole is unchecked. Where two metals' barriers were calculated to differ by 0.65 eV or more, the measured difference was typically a third of that, so a ranking of metals is the calculation's, and may not hold in real contacts. The 25 electron barriers that were calculated at 0.6 eV or less, with 1.5 eV or more for holes, were 0.5 eV too low on average. About a fifth of the library was added after this comparison: most of its magnets, ordered alloys and semimetals, every crystal of over 24 atoms, and those with Pr, Nd or a noble gas. Eleven electron barriers with those metals, seven of them Cr's, were then 0.77 eV off, or 0.43 without Cr on BN, which was 2.2 eV too low. Three more were stopped unfinished.", "properties": {"electron barrier": {"bar": "missed, with an error in a change of substrate of 0.63 eV, against a bar of 0.40 and 1.31 for predicting no change", "least_change_taken_as_resolved": "0.65 eV"}, "hole barrier": {"bar": "missed, with an error in a change of substrate of 0.80 eV, against a bar of 0.40 and 1.71 for predicting no change", "least_change_taken_as_resolved": "0.8 eV"}}, "failed": {"a barrier's change between two metals on one substrate": "an error of 0.44 eV, against a bar of 0.40 and 0.38 for predicting no change", "work of separation": "an error in a change of 1.04 J/m², against a bar of 0.45 and 0.54 for predicting no change"}}, "known_limit": "Against measurements of liquid metals on crystals with a gap, this method's works of separation did worse than predicting no change. They are those of ideal, clean faces, and can be many times the measured ones, above all on diamond, SiC and nitrides.", "warnings": ["Nothing tests how far the two crystals would react in time, or whether this interface could be grown. Other faces, endings or oxygen contents can give very different values."], "caution": "Some of these results are doubtful; see the notes after them.", "substrate": {"formula": "Cu3VSe4", "space_group": "P-43m", "lattice_lengths_A": [5.546, 5.546, 5.546], "face": "(110)", "cells_in_the_ending": 1, "outer_planes_before_relaxing": "CuSe, CuVSe₂ at 2.0 Å (the cut goes through a plane of Cu₂Se₂, and leaves it partly filled, with CuSe)", "on_the_relaxed_bare_face": "each element's outermost atom lies at a depth of 0.0 Å for Se, 1.8 Å for V and 1.8 Å for Cu", "hse06_gap_eV": 1.7, "r2scan_rvv10_gap_without_spin_orbit_coupling_eV": 0.99, "spin_orbit_coupling_included": true, "bare_ionisation_energy_eV": 6.69, "bare_electron_affinity_eV": 4.99}, "film": {"formula": "TaB2", "space_group": "P6/mmm", "lattice_lengths_A": [3.082, 3.082, 3.31], "face": "(0001)", "cells_in_the_ending": 1, "outer_planes_before_relaxing": "Ta, B₂ at 1.7 Å", "on_the_relaxed_bare_face": "each element's outermost atom lies at a depth of 0.0 Å for Ta and 1.5 Å for B", "note": "The lattice lengths are the unstrained crystal's, and the bare levels the strained film's.", "bare_work_function_eV": 4.9}, "fit": "10 cells of TaB₂(0001) on 2 of Cu₃VSe₄(110), with [1-100] along [001], in 87.0 Å² and 216 atoms; the film is strained by +3.9% and +1.8% in the plane and −1.7% along its normal", "values": {"electron_barrier_eV": 0.66, "hole_barrier_eV": 1.04, "work_of_separation_J_per_m2": 2.54, "shortest_distance_across_A": 2.5, "interface_dipole_eV": -0.75}, "standard_errors": {}, "definitions": {"electron_barrier_eV": "The substrate's conduction edge less the Fermi level.", "hole_barrier_eV": "The Fermi level less the substrate's valence edge.", "work_of_separation_J_per_m2": "The energy to part the interface into two relaxed slabs, with the film still strained.", "shortest_distance_across_A": "The shortest distance between an atom of the substrate and one of the film.", "interface_dipole_eV": "How far joining raises the film's levels against the substrate's, from where a common vacuum level puts them."}, "search": ["the learned potential PET-MAD, with D3's dispersion, relaxed 32 placings of 2 pairs of endings, and has a work of separation of 2.73 J/m² for this one", "Cu₃VSe₄ ends, before relaxing and in one cell of its face, in CuSe, CuVSe₂ at 2.0 Å (the cut goes through a plane of Cu₂Se₂, and leaves it partly filled, with CuSe)", "TaB₂ ends, before relaxing and in one cell of its face, in Ta, B₂ at 1.7 Å"], "other_endings": [], "bonding": "shortest distance across 2.50 Å (Ta–Se, the film's atom first); contacts within 1.17 times their covalent radii and 0.7 Å of both atoms' shortest: Ta–Se 16.1 per nm² at 2.50–3.21 Å, Ta–V 6.9 per nm² at 2.60–3.20 Å, Ta–Cu 12.6 per nm² at 2.60–3.02 Å", "structure": {"cell_A": [[5.546, 0.0, 0.0], [0.0, 15.688, 0.0], [0.0, 0.0, 50.4]], "symbols": "Cu Se Cu V Se Se Se Cu Cu Se Cu V Se Se Se Cu Cu Se Cu V Se Se Se Cu Cu Se Cu V Se Se Se Cu Cu Se Cu V Se Se Se Cu Cu Se Cu V Se Se Se Cu Cu Se Cu V Se Se Se Cu Cu Se Cu V Se Se Se Cu Cu Se Cu V Se Se Se Cu Cu Se Cu V Se Se Se Cu Cu Se Cu V Se Se Se Cu Cu Se Cu V Se Se Se Cu B B Ta B B Ta B B Ta B B Ta B B Ta B B Ta B B Ta B B Ta B B Ta B B Ta B B Ta B B Ta B B Ta B B Ta B B Ta B B Ta B B Ta B B Ta B B Ta B B Ta B B Ta B B Ta B B Ta B B Ta B B Ta B B Ta B B Ta B B Ta B B Ta B B Ta B B Ta B B Ta B B Ta B B Ta B B Ta B B Ta B B Ta B B Ta B B Ta B B Ta", "substrate_atoms": 96, "positions_from_the_learned_potential_A": [[3.09, 2.01, 7.94], [4.11, 0.02, 7.47], [5.54, 0.0, 9.38], [2.76, 15.67, 9.41], [1.38, 1.98, 9.46], [1.46, 5.95, 9.33], [4.13, 15.66, 11.32], [2.73, 5.87, 11.35], [2.79, 1.95, 11.38], [4.13, 3.93, 11.41], [0.0, 3.92, 13.33], [2.77, 3.92, 13.33], [1.42, 5.84, 13.33], [1.42, 2.0, 13.33], [4.13, 3.92, 15.25], [2.77, 1.96, 15.29], [2.77, 5.88, 15.29], [4.13, 0.0, 15.33], [0.0, 0.0, 17.25], [2.77, 0.0, 17.25], [1.42, 1.92, 17.25], [1.42, 5.92, 17.25], [4.13, 0.0, 19.17], [2.77, 5.88, 19.21], [2.77, 1.96, 19.21], [4.13, 3.92, 19.25], [0.0, 3.92, 21.17], [2.77, 3.92, 21.17], [1.42, 5.84, 21.17], [1.42, 2.0, 21.17], [4.13, 3.92, 23.09], [2.77, 1.96, 23.13], [2.77, 5.88, 23.13], [4.13, 0.0, 23.17], [0.0, 0.0, 25.1], [2.77, 0.0, 25.1], [1.42, 1.92, 25.1], [1.42, 5.92, 25.1], [4.19, 0.01, 27.06], [2.64, 5.92, 27.08], [2.84, 1.94, 27.0], [3.78, 3.94, 27.7], [5.24, 4.34, 29.65], [2.65, 4.89, 29.6], [0.87, 6.22, 28.72], [0.76, 2.21, 29.68], [3.51, 7.18, 29.93], [0.51, 8.36, 29.74], [3.09, 9.85, 7.94], [4.11, 7.86, 7.47], [5.54, 7.84, 9.38], [2.76, 7.82, 9.41], [1.38, 9.82, 9.46], [1.46, 13.8, 9.33], [4.13, 7.82, 11.32], [2.73, 13.72, 11.35], [2.79, 9.8, 11.38], [4.13, 11.77, 11.41], [0.0, 11.77, 13.33], [2.77, 11.77, 13.33], [1.42, 13.69, 13.33], [1.42, 9.85, 13.33], [4.13, 11.77, 15.25], [2.77, 9.8, 15.29], [2.77, 13.73, 15.29], [4.13, 7.84, 15.33], [0.0, 7.84, 17.25], [2.77, 7.84, 17.25], [1.42, 9.76, 17.25], [1.42, 13.77, 17.25], [4.13, 7.84, 19.17], [2.77, 13.73, 19.21], [2.77, 9.8, 19.21], [4.13, 11.77, 19.25], [0.0, 11.77, 21.17], [2.77, 11.77, 21.17], [1.42, 13.69, 21.17], [1.42, 9.85, 21.17], [4.13, 11.77, 23.09], [2.77, 9.8, 23.13], [2.77, 13.73, 23.13], [4.13, 7.84, 23.17], [0.0, 7.84, 25.1], [2.77, 7.84, 25.1], [1.42, 9.76, 25.1], [1.42, 13.77, 25.1], [4.13, 7.85, 26.96], [2.96, 13.63, 26.9], [2.87, 9.83, 26.92], [4.16, 11.7, 27.42], [4.83, 10.52, 29.55], [2.92, 12.31, 29.58], [2.39, 14.84, 29.75], [1.62, 10.34, 28.97], [5.25, 13.38, 29.84], [4.11, 0.96, 29.46], [0.59, 2.35, 42.93], [5.22, 3.92, 42.92], [4.29, 2.35, 41.33], [0.59, 2.35, 39.73], [5.22, 3.92, 39.73], [4.29, 2.35, 38.12], [0.59, 2.36, 36.49], [5.22, 3.92, 36.49], [4.3, 2.34, 34.86], [0.59, 2.35, 33.25], [5.22, 3.91, 33.27], [4.35, 2.4, 31.7], [0.59, 5.49, 42.93], [5.22, 7.06, 42.92], [4.29, 5.49, 41.33], [0.59, 5.49, 39.73], [5.22, 7.06, 39.73], [4.29, 5.49, 38.12], [0.59, 5.49, 36.49], [5.22, 7.06, 36.49], [4.29, 5.49, 34.88], [0.59, 5.48, 33.24], [5.21, 7.06, 33.25], [4.23, 5.48, 31.79], [3.36, 3.92, 42.93], [2.45, 5.49, 42.92], [1.52, 3.92, 41.33], [3.36, 3.92, 39.73], [2.45, 5.49, 39.73], [1.52, 3.92, 38.12], [3.36, 3.92, 36.49], [2.45, 5.49, 36.49], [1.52, 3.91, 34.87], [3.37, 3.91, 33.27], [2.44, 5.48, 33.29], [1.53, 3.91, 31.73], [0.59, 8.63, 42.93], [5.22, 10.2, 42.92], [4.29, 8.63, 41.33], [0.59, 8.63, 39.73], [5.22, 10.2, 39.73], [4.29, 8.63, 38.12], [0.59, 8.63, 36.49], [5.22, 10.2, 36.49], [4.29, 8.64, 34.86], [0.6, 8.63, 33.25], [5.24, 10.21, 33.26], [4.34, 8.65, 31.79], [3.36, 7.06, 42.93], [2.45, 8.63, 42.92], [1.52, 7.06, 41.33], [3.36, 7.06, 39.73], [2.45, 8.63, 39.73], [1.52, 7.06, 38.12], [3.36, 7.06, 36.49], [2.45, 8.63, 36.49], [1.52, 7.06, 34.86], [3.35, 7.07, 33.27], [2.43, 8.64, 33.21], [1.54, 7.01, 31.71], [0.59, 11.77, 42.93], [5.22, 13.33, 42.92], [4.29, 11.76, 41.33], [0.59, 11.77, 39.73], [5.22, 13.34, 39.73], [4.29, 11.77, 38.12], [0.59, 11.77, 36.49], [5.22, 13.34, 36.49], [4.29, 11.77, 34.87], [0.59, 11.75, 33.24], [5.21, 13.34, 33.26], [4.24, 11.79, 31.75], [3.36, 10.2, 42.93], [2.45, 11.76, 42.92], [1.52, 10.19, 41.33], [3.36, 10.2, 39.73], [2.45, 11.77, 39.73], [1.52, 10.2, 38.12], [3.36, 10.2, 36.49], [2.45, 11.77, 36.49], [1.52, 10.19, 34.87], [3.34, 10.2, 33.24], [2.43, 11.76, 33.27], [1.49, 10.22, 31.63], [0.59, 14.9, 42.93], [5.22, 0.78, 42.92], [4.29, 14.9, 41.33], [0.59, 14.9, 39.73], [5.22, 0.79, 39.73], [4.29, 14.9, 38.12], [0.59, 14.91, 36.49], [5.22, 0.79, 36.49], [4.3, 14.92, 34.85], [0.6, 14.91, 33.23], [5.22, 0.79, 33.21], [4.25, 14.9, 31.7], [3.36, 13.33, 42.93], [2.45, 14.9, 42.92], [1.52, 13.33, 41.33], [3.36, 13.34, 39.73], [2.45, 14.9, 39.73], [1.52, 13.34, 38.12], [3.36, 13.34, 36.49], [2.45, 14.9, 36.49], [1.51, 13.34, 34.86], [3.37, 13.35, 33.27], [2.45, 14.9, 33.26], [1.52, 13.31, 31.75], [3.36, 0.78, 42.93], [2.45, 2.35, 42.92], [1.52, 0.78, 41.33], [3.36, 0.79, 39.73], [2.45, 2.35, 39.73], [1.52, 0.79, 38.12], [3.36, 0.79, 36.49], [2.45, 2.35, 36.49], [1.52, 0.78, 34.85], [3.37, 0.8, 33.23], [2.46, 2.34, 33.23], [1.56, 0.78, 31.71]], "relaxed_positions_A": [[3.09, 2.01, 7.94], [4.11, 0.02, 7.47], [5.54, 0.0, 9.38], [2.76, 15.67, 9.41], [1.38, 1.98, 9.46], [1.46, 5.95, 9.33], [4.13, 15.66, 11.32], [2.73, 5.87, 11.35], [2.79, 1.95, 11.38], [4.13, 3.93, 11.41], [0.0, 3.92, 13.33], [2.77, 3.92, 13.33], [1.42, 5.84, 13.33], [1.42, 2.0, 13.33], [4.13, 3.92, 15.25], [2.77, 1.96, 15.29], [2.77, 5.88, 15.29], [4.13, 0.0, 15.33], [0.0, 0.0, 17.25], [2.77, 0.0, 17.25], [1.42, 1.92, 17.25], [1.42, 5.92, 17.25], [4.13, 0.0, 19.17], [2.77, 5.88, 19.21], [2.77, 1.96, 19.21], [4.13, 3.92, 19.25], [0.0, 3.92, 21.17], [2.77, 3.92, 21.17], [1.42, 5.84, 21.17], [1.42, 2.0, 21.17], [4.13, 3.92, 23.09], [2.77, 1.96, 23.13], [2.77, 5.88, 23.13], [4.13, 0.0, 23.17], [0.0, 0.0, 25.1], [2.77, 0.0, 25.1], [1.42, 1.92, 25.1], [1.42, 5.92, 25.1], [4.18, -0.01, 27.04], [2.66, 5.94, 27.07], [2.91, 1.96, 26.94], [3.76, 3.94, 27.74], [5.28, 4.35, 29.68], [2.67, 4.94, 29.64], [0.86, 6.24, 28.72], [0.68, 2.17, 29.73], [3.51, 7.23, 29.98], [0.55, 8.38, 29.77], [3.09, 9.85, 7.94], [4.11, 7.86, 7.47], [5.54, 7.84, 9.38], [2.76, 7.82, 9.41], [1.38, 9.82, 9.46], [1.46, 13.8, 9.33], [4.13, 7.82, 11.32], [2.73, 13.72, 11.35], [2.79, 9.8, 11.38], [4.13, 11.77, 11.41], [0.0, 11.77, 13.33], [2.77, 11.77, 13.33], [1.42, 13.69, 13.33], [1.42, 9.85, 13.33], [4.13, 11.77, 15.25], [2.77, 9.8, 15.29], [2.77, 13.73, 15.29], [4.13, 7.84, 15.33], [0.0, 7.84, 17.25], [2.77, 7.84, 17.25], [1.42, 9.76, 17.25], [1.42, 13.77, 17.25], [4.13, 7.84, 19.17], [2.77, 13.73, 19.21], [2.77, 9.8, 19.21], [4.13, 11.77, 19.25], [0.0, 11.77, 21.17], [2.77, 11.77, 21.17], [1.42, 13.69, 21.17], [1.42, 9.85, 21.17], [4.13, 11.77, 23.09], [2.77, 9.8, 23.13], [2.77, 13.73, 23.13], [4.13, 7.84, 23.17], [0.0, 7.84, 25.1], [2.77, 7.84, 25.1], [1.42, 9.76, 25.1], [1.42, 13.77, 25.1], [4.14, 7.86, 26.95], [2.95, 13.63, 26.89], [2.96, 9.87, 26.82], [4.18, 11.73, 27.42], [4.87, 10.58, 29.58], [2.89, 12.32, 29.64], [2.38, 14.84, 29.75], [1.62, 10.35, 28.97], [5.22, 13.38, 29.88], [4.03, 0.97, 29.53], [0.59, 2.37, 42.96], [5.22, 3.94, 42.96], [4.29, 2.37, 41.37], [0.59, 2.37, 39.76], [5.22, 3.94, 39.76], [4.29, 2.37, 38.16], [0.59, 2.37, 36.53], [5.22, 3.94, 36.53], [4.29, 2.36, 34.9], [0.57, 2.37, 33.28], [5.23, 3.93, 33.29], [4.33, 2.44, 31.74], [0.59, 5.51, 42.96], [5.22, 7.08, 42.96], [4.29, 5.51, 41.37], [0.59, 5.51, 39.76], [5.22, 7.08, 39.76], [4.29, 5.51, 38.16], [0.59, 5.51, 36.53], [5.22, 7.08, 36.53], [4.3, 5.51, 34.93], [0.6, 5.5, 33.28], [5.21, 7.09, 33.28], [4.24, 5.51, 31.83], [3.36, 3.94, 42.96], [2.45, 5.51, 42.96], [1.52, 3.94, 41.37], [3.36, 3.94, 39.76], [2.44, 5.51, 39.76], [1.52, 3.94, 38.16], [3.36, 3.94, 36.53], [2.44, 5.51, 36.53], [1.51, 3.94, 34.92], [3.35, 3.94, 33.31], [2.45, 5.5, 33.32], [1.52, 3.93, 31.76], [0.59, 8.65, 42.96], [5.22, 10.21, 42.96], [4.29, 8.65, 41.37], [0.59, 8.65, 39.76], [5.22, 10.22, 39.76], [4.29, 8.65, 38.16], [0.59, 8.65, 36.53], [5.22, 10.22, 36.53], [4.29, 8.66, 34.92], [0.61, 8.65, 33.28], [5.25, 10.23, 33.29], [4.35, 8.68, 31.83], [3.36, 7.08, 42.96], [2.45, 8.65, 42.96], [1.52, 7.08, 41.37], [3.36, 7.08, 39.76], [2.44, 8.65, 39.76], [1.52, 7.08, 38.16], [3.36, 7.08, 36.53], [2.44, 8.65, 36.53], [1.51, 7.08, 34.91], [3.36, 7.1, 33.31], [2.43, 8.67, 33.23], [1.56, 7.03, 31.76], [0.59, 11.79, 42.96], [5.22, 13.35, 42.96], [4.29, 11.78, 41.37], [0.59, 11.79, 39.76], [5.22, 13.36, 39.76], [4.29, 11.79, 38.16], [0.59, 11.79, 36.53], [5.22, 13.36, 36.53], [4.29, 11.79, 34.93], [0.59, 11.77, 33.27], [5.21, 13.37, 33.3], [4.24, 11.8, 31.8], [3.36, 10.22, 42.96], [2.45, 11.78, 42.96], [1.52, 10.21, 41.37], [3.36, 10.22, 39.76], [2.44, 11.79, 39.76], [1.52, 10.22, 38.16], [3.36, 10.22, 36.53], [2.44, 11.79, 36.53], [1.52, 10.21, 34.92], [3.34, 10.21, 33.28], [2.43, 11.78, 33.3], [1.5, 10.26, 31.65], [0.59, 14.92, 42.96], [5.22, 0.8, 42.96], [4.29, 14.92, 41.37], [0.59, 14.92, 39.76], [5.22, 0.8, 39.76], [4.29, 14.92, 38.16], [0.59, 14.92, 36.53], [5.22, 0.81, 36.53], [4.3, 14.94, 34.91], [0.6, 14.93, 33.25], [5.22, 0.81, 33.23], [4.24, 14.92, 31.75], [3.36, 13.35, 42.96], [2.45, 14.92, 42.96], [1.52, 13.35, 41.37], [3.36, 13.36, 39.76], [2.44, 14.92, 39.76], [1.52, 13.36, 38.16], [3.36, 13.36, 36.53], [2.44, 14.92, 36.53], [1.52, 13.35, 34.93], [3.37, 13.37, 33.3], [2.45, 14.92, 33.3], [1.5, 13.34, 31.78], [3.36, 0.8, 42.96], [2.45, 2.37, 42.96], [1.52, 0.8, 41.37], [3.36, 0.8, 39.76], [2.44, 2.37, 39.76], [1.52, 0.81, 38.16], [3.36, 0.81, 36.53], [2.44, 2.37, 36.53], [1.5, 0.81, 34.91], [3.35, 0.83, 33.26], [2.45, 2.37, 33.25], [1.55, 0.81, 31.78]], "largest_force_eV_per_A": 0.061}, "notes_on_the_results": {"warnings": ["Alone, the slab of Cu₃VSe₄ has states deep in its gap, as a face that isn't fully reconstructed does. Its bare levels, the dipole and the work may therefore be far from a real surface's, and so may the line-up where the crystals hardly bond.", "The joined cell has rearranged, moving an atom of Cu in Cu₃VSe₄ by 3.6 Å, and another search could end elsewhere.", "The crystals have begun to react or mix, and the values include that. These atoms have lost at least half of their shortest bonds to their own crystal, and are bonded to the other: 1 Se of Cu₃VSe₄ (from Cu to Ta).", "Alone, the slab of Cu₃VSe₄ has rearranged, moving an atom of Cu by 3.9 Å, much as in the joined cell. Its bare levels are that slab's, and the work is measured against it."]}, "run_times": ["structure search with the learned potential PET-MAD and D3 (216 atoms): 726 s on 16 vCPUs (AMD EPYC).", "r²SCAN+rVV10 potentials and edges of a bulk crystal in our DFT code (8 atoms): 6 s on 16 vCPUs (Intel Xeon).", "HSE06 band edges of a bulk crystal in our DFT code (8 atoms): 11 s on 16 vCPUs (Intel Xeon).", "r²SCAN+rVV10 relaxation of a slab in our DFT code, 3 runs (96 to 216 atoms): 92 to 1,176 s each on 16 vCPUs (AMD EPYC, Intel Xeon).", "r²SCAN+rVV10 single point of a slab in our DFT code, 3 runs (96 to 216 atoms): 99 to 1,050 s each on 16 vCPUs (Intel Xeon)."]}